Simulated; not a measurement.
{"formula": "Na8SnP4", "space_group": "Fd-3m", "property": "band gap", "method": {"name": "HSE06, without phonons or spin–orbit coupling, but for the values that name the coupling", "program": "dft", "known_error": "In our tests on 150 semiconductors to which it gave 1 to 4 eV, HSE06 missed the measured gap by 0.3 eV on average, and was up to about 1 eV too narrow in ionic ones."}, "notes": ["HSE06's band edges were sought on its k-mesh, at points where the ground state's bands lie at or near their edges, and where its own levels pointed to a narrower gap. So a place that symmetry doesn't fix is usually taken from those bands, and is only rough.", "The change that spin–orbit coupling makes to the gap is from HSE06 made self-consistent with it.", "Coordinates of k are in the reciprocal axes of the conventional cell."], "values": {"band_gap_eV": 1.32, "gap_type": "indirect", "valence_top_at": "near k = (0.33, 0.33, 0)", "conduction_bottom_at": "Γ", "least_direct_gap_eV": 1.36, "least_direct_gap_at": "Γ", "band_gap_with_spin_orbit_eV": 1.32, "gap_type_with_spin_orbit": "indirect, but nearly direct", "least_direct_gap_with_spin_orbit_eV": 1.34}, "structure": {"origin_choice": 2, "cell": {"a": 13.6}, "sites": [["Na", "16c", 0, 0, 0], ["Na", "48f", 0.4005, 0.125, 0.125], ["Sn", "8a", 0.125, 0.125, 0.125], ["P", "32e", 0.2334, 0.2334, 0.2334]], "relaxed_in": "r²SCAN", "starting_structure": "a guess, made by putting other elements into another crystal's structure, and relaxing or resizing it with learned potentials"}, "ground_state": {"method": "r²SCAN", "program": "dft", "energy_above_hull_meV_per_atom": 0, "band_gap_eV": 0.98, "band_gap_with_spin_orbit_eV": 0.98, "magnetic_order": "none"}, "notes_on_the_results": {"notes": ["At their nearest, the two edges' k-points lie 0.22 Å⁻¹ apart."]}, "run_times": {"this_property": ["HSE06 single point with band energies, 2 runs (26 atoms): 21 s (2×2×2 k-mesh, bands at 1 k-point) and 36 s (3×3×3 k-mesh, bands at 4 k-points) on 16 vCPUs (Intel Xeon).", "HSE06+SOC single point with band energies (26 atoms, 2×2×2 k-mesh, bands at 1 k-point): 41 s on 32 vCPUs (Intel Xeon).", "Together these used 37 vCPU-minutes."]}}